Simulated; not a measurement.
{"formula": "Ba3InP3", "space_group": "Cmce", "property": "band gap", "method": {"name": "HSE06, without phonons or spin–orbit coupling, but for the values that name the coupling", "program": "dft", "known_error": "In our tests on 150 semiconductors to which it gave 1 to 4 eV, HSE06 missed the measured gap by 0.3 eV on average, and was up to about 1 eV too narrow in ionic ones."}, "caution": "The crystal's structure or ground state is in some doubt; see the notes after the results.", "values": {"band_gap_eV": 1.28, "gap_type": "direct", "valence_top_at": "Γ", "conduction_bottom_at": "Γ", "least_direct_gap_eV": 1.28, "band_gap_with_spin_orbit_eV": 1.28}, "structure": {"cell": {"a": 19.836, "b": 6.886, "c": 13.158}, "sites": [["Ba", "8f", 0, 0.1681, 0.152], ["Ba", "16g", 0.1771, 0.1801, 0.8686], ["In", "8d", 0.4136, 0, 0], ["P", "8f", 0, 0.2128, 0.3998], ["P", "16g", 0.1593, 0.2054, 0.6215]], "relaxed_in": "r²SCAN+rVV10", "starting_structure": "a guess, made by putting other elements into another crystal's structure, and relaxing or resizing it with learned potentials"}, "ground_state": {"method": "r²SCAN+rVV10", "program": "dft", "energy_above_hull_meV_per_atom": 27, "band_gap_eV": 0.89, "magnetic_order": "none"}, "notes_on_the_results": {"notes": ["Spin–orbit coupling doesn't change the gap in r²SCAN on this structure, and so is taken not to change HSE06's.", "The remaining notes are on the crystal's structure and ground state.", "The crystal lies 27 meV per atom above another structure of this formula, one built by analogy with a form of Ba₃InAs₃, in space group Pnma."]}, "run_times": {"this_property": ["HSE06 single point with band energies (28 atoms, 12 k-points, bands at 3 k-points): 37 s on 32 vCPUs (Intel Xeon).", "r²SCAN single point (28 atoms, 12 k-points): 23 s on 4 vCPUs (Intel Xeon).", "r²SCAN single point (28 atoms, 48 k-points): 7 s on 16 vCPUs (AMD EPYC).", "r²SCAN single point with band energies, 2 runs (28 atoms, 45 k-points): 21 s (bands at 8 k-points) and 54 s (bands at 49 k-points) on 16 vCPUs (Intel Xeon).", "r²SCAN+SOC single point with band energies (28 atoms, 16 k-points, with a search for the band edges over many further k-points): 71 s on 16 vCPUs (Intel Xeon).", "Together these used 62 vCPU-minutes.", "Of these, the runs added for a study of the band edges with spin–orbit coupling (methods run: r²SCAN, r²SCAN+SOC) used 42 vCPU-minutes.", "A calculation may also rest on runs that weren't added for it."]}}